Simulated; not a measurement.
{"property": "segregation of a dopant, solute or vacancy to a planar fault", "host": "TiN", "host_structure": "rock-salt", "fault": "top of the slip by 1/2[1 -1 0] on (1 1 0)", "guest": "Mo on a site of Ti", "series": ["Guests on sites of Ti at the top of the slip by 1/2[1 -1 0] on (1 1 0) in rock-salt TiN"], "definition": "A segregation energy is that of the cell with the guest at a site, less that with it at the reference, 11.4 Å from the fault's middle. A negative one means that the fault binds the guest. The crystal has slipped by 0.50 of the vector, where its energy is highest, so a negative one lowers the barrier to slip.", "method": "r²SCAN, with plane waves and PAW, in a fixed periodic cell of 120 sites, in which the faults lie 23 Å apart and the guest 7.3 Å from its images. The learned potential PET-MAD, which knows no charge, relaxed 15 starts, with the guest or its neighbours pushed off each site. r²SCAN relaxed every atom, from each ideal site, keeping each start's symmetry, with each atomic plane's centre held sideways. The plane waves faded out smoothly about a cutoff of 510 eV, with Gaussian smearing of 0.2 eV, and energies are taken to zero width. It was relaxed on 4×4×1 k-points, and its energy is on 10×10×2. The DFT code's search for lower electronic states ran on each final structure, on the coarser mesh, and included magnetic ones. PBEsol and RPBE repeated the main sites as single points on r²SCAN's structures, at 480 and 480 eV. The structures were scaled by 0.993 for PBEsol and 1.010 for RPBE, which brings the pure host to that functional's own volume. There is no spin–orbit coupling, and no vibration or temperature. Neighbours are listed out to 2.58 Å, or to 1.22 times the nearest one's distance if that is more.", "known_errors": "These segregation energies haven't been checked against measurements. Wider or longer cells, or denser k-meshes, moved the energies of ten substitutional solutes in nonmagnetic elemental metals by 0.005 eV (5%) on average, and at most by 0.02. Larger cells weren't tried in compounds. A search with three times the starts and no symmetry changed one of 13 cases drawn at random, none of them an interstitial, by over 0.01 eV. That was Ni in TiN, by 0.06, which can leave its site in several directions. A metal's expansion is an estimate, corrected by the finer mesh's stress and a guessed stiffness, and can differ by 0.05 Å from its relaxed structure's.", "segregation_energy_on_the_site_nearest_the_fault's_middle_eV": {"r2SCAN": -0.372, "PBEsol": -0.363, "RPBE": -0.349}, "agreement": "The methods agree on the sign. They span 0.023, or 6% of their mean size.", "sites": [{"height_ang": 1.0, "segregation_energy_eV": {"r2SCAN": -0.372, "PBEsol": -0.363, "RPBE": -0.349}, "r2SCAN": {"without_the_guest": {"neighbours_ang": "1 N at 1.997, 2 N at 2.047, 2 N at 2.116", "bader_charge_e": 1.76}, "neighbours_ang": "1 N at 2.039, 2 N at 2.115, 2 N at 2.174", "move_off_the_site_ang": 0.01, "bader_charge_e": 1.26, "segregation_on_the_coarser_mesh_eV": -0.377}}, {"height_ang": 2.41, "segregation_energy_eV": {"r2SCAN": -0.1, "PBEsol": -0.129, "RPBE": -0.118}, "r2SCAN": {"without_the_guest": {"neighbours_ang": "2 N at 2.065, 2 N at 2.116, 2 N at 2.128", "bader_charge_e": 1.86}, "neighbours_ang": "2 N at 2.143, 4 N at 2.159", "move_off_the_site_ang": 0.07, "bader_charge_e": 1.49, "segregation_on_the_coarser_mesh_eV": -0.107}}, {"height_ang": 3.91, "segregation_energy_eV": {"r2SCAN": -0.038}, "r2SCAN": {"without_the_guest": {"neighbours_ang": "2 N at 2.116, 4 N at 2.124", "bader_charge_e": 1.81}, "neighbours_ang": "2 N at 2.166, 4 N at 2.176", "move_off_the_site_ang": 0.04, "bader_charge_e": 1.44, "segregation_on_the_coarser_mesh_eV": -0.036}}, {"height_ang": 9.9, "segregation_energy_eV": {"r2SCAN": 0.013}, "r2SCAN": {"without_the_guest": {"neighbours_ang": "6 N at 2.116", "bader_charge_e": 1.83}, "neighbours_ang": "4 N at 2.167, 2 N at 2.175", "move_off_the_site_ang": 0.01, "bader_charge_e": 1.46, "segregation_on_the_coarser_mesh_eV": 0.009}}, {"height_ang": 11.39, "role": "the reference", "stands_at_eV": 0.0, "r2SCAN": {"without_the_guest": {"neighbours_ang": "6 N at 2.116", "bader_charge_e": 1.83}, "neighbours_ang": "6 N at 2.169", "move_off_the_site_ang": 0.0, "bader_charge_e": 1.46}}], "relaxation_volume_at_the_reference_from_the_cell's_pressure_r2SCAN_ang3": 1.0, "clean_fault_r2SCAN": {"energy_mJ_per_m2": 1446, "expansion_along_the_normal_ang": 0.37, "volume_for_each_site_ang3": 9.63}, "perfect_crystal_r2SCAN": {"space_group": "Fm-3m (225)", "unstrained_cell_to_which_the_indices_refer": {"a_ang": 4.232, "b_ang": 4.232, "c_ang": 4.232, "alpha": 90.0, "beta": 90.0, "gamma": 90.0}, "bulk_modulus_at_fixed_shape_and_sites_GPa": 296}, "structures_r2SCAN": {"about": "The atoms are those nearest the guest, in Å from it, with z along the fault's normal.", "cell_ang": [[5.985, -4.232, 0.0], [5.985, 4.232, 0.0], [0.0, -2.116, 22.804]], "at_a_height_of_1.0_ang": ["Mo 0.000 0.000 0.000", "N 0.000 -0.002 -2.039", "N -1.508 -0.002 1.483", "N 1.508 -0.002 1.483", "N 0.000 2.172 -0.006", "N 0.000 -2.176 -0.007", "Ti 0.000 2.083 -1.995", "Ti 0.000 -2.087 -1.995", "Ti 0.000 -0.003 2.927", "Ti -1.493 2.091 1.412", "Ti 1.493 2.091 1.412", "Ti -1.493 -2.095 1.410", "Ti 1.493 -2.095 1.410", "Ti 2.939 -0.002 0.007", "Ti -2.939 -0.002 0.007", "N 2.997 -0.002 -1.996", "N -2.997 -0.002 -1.996", "N 0.000 2.114 2.931", "N 0.000 -2.117 2.932", "N 2.992 2.115 -0.007", "N -2.992 2.115 -0.007", "Ti -1.508 -0.002 -3.429", "Ti 1.508 -0.002 -3.429"], "at_the_reference": ["Mo 0.000 0.000 0.000", "N 0.000 -2.167 0.000", "N 0.000 2.167 0.000", "N 1.536 0.000 -1.533", "N -1.536 0.000 1.533", "N 1.536 0.000 1.533", "N -1.536 0.000 -1.533", "Ti 0.000 0.000 -2.982", "Ti 0.000 0.000 2.982", "Ti 1.496 -2.107 1.492", "Ti 1.495 -2.107 -1.493", "Ti -1.495 2.107 1.493", "Ti -1.496 2.107 -1.492", "Ti 2.984 0.000 0.000", "Ti 1.495 2.107 1.493", "Ti 1.496 2.107 -1.492", "Ti -1.496 -2.107 1.492", "Ti -1.495 -2.107 -1.493", "Ti -2.984 0.000 0.000", "N 0.000 -2.112 2.991", "N 0.000 -2.112 -2.991", "N 0.000 2.112 2.991", "N 0.000 2.112 -2.991", "N -2.993 2.116 0.000", "N 2.993 2.116 0.000"]}, "run_times": ["r²SCAN relaxation of the perfect crystal, in the DFT code (2 atoms): 21 s on 8 vCPUs (AMD EPYC).", "r²SCAN single points of the perfect crystal, in the DFT code (30 atoms): 442 s on 8 vCPUs (AMD EPYC).", "r²SCAN relaxations and single points along a slip, in the DFT code, 6 runs (30 atoms): 153 to 212 s each on 16 vCPUs (AMD EPYC).", "a search of a guest's sites and forms on the learned potential PET-MAD (120 atoms): 56 s on 16 vCPUs (AMD EPYC).", "r²SCAN runs of the wide cell without a guest, in the DFT code, 2 runs (120 atoms): 237 to 891 s each on 16 vCPUs (AMD EPYC, AMD EPYC 9755).", "r²SCAN relaxation and single point of a guest at one site, in the DFT code, 5 runs (120 atoms): 817 to 2,432 s each on 16 vCPUs (Intel Xeon).", "PBEsol search for the perfect crystal's volume, in the DFT code (2 atoms): 8 s on 8 vCPUs (AMD EPYC).", "PBEsol single points on r²SCAN's structures, in the DFT code, 3 runs (120 atoms): 485 to 538 s each on 16 vCPUs (AMD EPYC 9755, Intel Xeon 6975P-C).", "RPBE search for the perfect crystal's volume, in the DFT code (2 atoms): 6 s on 8 vCPUs (AMD EPYC).", "RPBE single points on r²SCAN's structures, in the DFT code, 3 runs (120 atoms): 525 to 651 s each on 16 vCPUs (AMD EPYC 9755, Intel Xeon 6975P-C)."]}